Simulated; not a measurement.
{"material": "Pmmn Cu₃Al(100) on Pnma SrCaSi(100)", "family": "metals on semiconductors and insulators", "design": {"substrate": "SrCaSi", "film": "Cu3Al", "fit": 1}, "method": "One abrupt interface between two stoichiometric slabs in vacuum, at 0 K, with the film strained to the substrate. Indices are on the axes of each space group's standard setting. Each crystal was relaxed beforehand in r²SCAN+rVV10 in VASP. The learned potential PET-MAD ranked its faces and endings, and with D3 chose the arrangement, and but for magnetic metals and some other magnets set the film's thinning and inner displacements and each slab's far face, which DFT holds as they are. r²SCAN+rVV10 in our DFT code (PAW, 480 eV, dipole correction) relaxed up to 6 Å on each side of the interface, and the same atoms of each slab alone, for up to three pairs of endings. The values are those of the pair with the highest work of separation less the cost of its two cuts, which is the potential's less what the bare slabs gain in DFT. Band edges are those of the unstrained bulk crystals in HSE06, plus any spin–orbit shift from r²SCAN in VASP, lined up by the atoms' potentials in each slab's middle, and followed to the interface along any field there.", "check_against_measurements": {"summary": "The barriers were compared with published measurements on 249 pairs, whatever face was measured and with a pair's two barriers related by its measured gap, and were 0.45 eV off for electrons and 0.53 for holes (root mean square), with the largest misses on wide gaps. Their differences between two substrates under one metal beat predicting none, though for electrons only narrowly without the gaps of over 5 eV, but those between two metals on one substrate didn't: they were 0.44 eV off against 0.38, though 70% of those measured at 0.2 eV or more had the right sign. The works were compared with those of 62 pairs, mostly from liquid drops on ceramics or glass and then raised by 28% (the median by which the solid metals' calculated surface energies exceed their liquids' measured surface tensions), and were 0.76 J/m² too high on average, most of all on nitrides, SiC and diamond, and their differences were worse than predicting none (1.04 against 0.54 J/m²). The dipole is unchecked. Where two metals' barriers were calculated to differ by 0.65 eV or more, the measured difference was typically a third of that, so a ranking of metals is the calculation's, and may not hold in real contacts. The 25 electron barriers that were calculated at 0.6 eV or less, with 1.5 eV or more for holes, were 0.5 eV too low on average. About a fifth of the library was added after this comparison: most of its magnets, ordered alloys and semimetals, every crystal of over 24 atoms, and those with Pr, Nd or a noble gas. Eleven electron barriers with those metals, seven of them Cr's, were then 0.77 eV off, or 0.43 without Cr on BN, which was 2.2 eV too low. Three more were stopped unfinished.", "properties": {"electron barrier": {"bar": "missed, with an error in a change of substrate of 0.63 eV, against a bar of 0.40 and 1.31 for predicting no change", "least_change_taken_as_resolved": "0.65 eV"}, "hole barrier": {"bar": "missed, with an error in a change of substrate of 0.80 eV, against a bar of 0.40 and 1.71 for predicting no change", "least_change_taken_as_resolved": "0.8 eV"}}, "failed": {"a barrier's change between two metals on one substrate": "an error of 0.44 eV, against a bar of 0.40 and 0.38 for predicting no change", "work of separation": "an error in a change of 1.04 J/m², against a bar of 0.45 and 0.54 for predicting no change"}}, "known_limit": "Against measurements of liquid metals on crystals with a gap, this method's works of separation did worse than predicting no change. They are those of ideal, clean faces, and can be many times the measured ones, above all on diamond, SiC and nitrides.", "warnings": ["Nothing tests how far the two crystals would react in time, or whether this interface could be grown. Other faces, endings or oxygen contents can give very different values."], "substrate": {"formula": "SrCaSi", "space_group": "Pnma", "lattice_lengths_A": [8.066, 4.911, 9.105], "face": "(100)", "cells_in_the_ending": 1, "outer_planes_before_relaxing": "Sr, Ca at 1.0 Å, Si₂ at 1.8 Å, Ca at 2.7 Å", "on_the_relaxed_bare_face": "each element's outermost atom lies at a depth of 0.0 Å for Sr, 0.6 Å for Ca and 1.3 Å for Si", "hse06_gap_eV": 0.84, "r2scan_rvv10_gap_without_spin_orbit_coupling_eV": 0.67, "spin_orbit_coupling_included": true, "bare_ionisation_energy_eV": 2.45, "bare_electron_affinity_eV": 1.61}, "film": {"formula": "Cu3Al", "space_group": "Pmmn", "lattice_lengths_A": [4.175, 5.096, 4.498], "face": "(100)", "cells_in_the_ending": 1, "outer_planes_before_relaxing": "Cu₃Al, Cu₃Al at 2.1 Å", "on_the_relaxed_bare_face": "each element's outermost atom lies at a depth of 0.0 Å for Al and 0.1 Å for Cu", "note": "The lattice lengths are the unstrained crystal's, and the bare levels the strained film's.", "bare_work_function_eV": 4.97}, "fit": "2 cells of Cu₃Al(100) on 1 of SrCaSi(100), with [010] along [010], in 44.7 Å² and 84 atoms; the film is strained by +1.2% and −3.6% in the plane and +0.6% along its normal", "values": {"electron_barrier_eV": 0.63, "hole_barrier_eV": 0.21, "work_of_separation_J_per_m2": 1.28, "shortest_distance_across_A": 2.68, "interface_dipole_eV": 2.73}, "standard_errors": {}, "definitions": {"electron_barrier_eV": "The substrate's conduction edge less the Fermi level.", "hole_barrier_eV": "The Fermi level less the substrate's valence edge.", "work_of_separation_J_per_m2": "The energy to part the interface into two relaxed slabs, with the film still strained.", "shortest_distance_across_A": "The shortest distance between an atom of the substrate and one of the film.", "interface_dipole_eV": "How far joining raises the film's levels against the substrate's, from where a common vacuum level puts them."}, "search": ["the learned potential PET-MAD, with D3's dispersion, relaxed 32 placings, and has a work of separation of 1.48 J/m² for this one", "SrCaSi ends, before relaxing and in one cell of its face, in Sr, Ca at 1.0 Å, Si₂ at 1.8 Å, Ca at 2.7 Å", "Cu₃Al ends, before relaxing and in one cell of its face, in Cu₃Al, Cu₃Al at 2.1 Å"], "other_endings": [], "bonding": "shortest distance across 2.68 Å (Al–Si, the film's atom first); contacts within 1.17 times their covalent radii and 0.7 Å of both atoms' shortest: Al–Si 2.2 per nm² at 2.68 Å, Cu–Sr 8.9 per nm² at 2.91–3.49 Å, Cu–Ca 6.7 per nm² at 2.98–3.27 Å", "structure": {"cell_A": [[4.911, 0.0, 0.0], [0.0, 9.105, 0.0], [0.0, 0.0, 50.4]], "symbols": "Sr Ca Si Si Ca Sr Sr Ca Si Si Ca Sr Sr Ca Si Si Ca Sr Sr Ca Si Si Ca Sr Sr Ca Si Si Ca Sr Sr Ca Si Si Ca Sr Cu Cu Cu Al Cu Cu Cu Al Cu Cu Cu Al Cu Cu Cu Al Cu Cu Cu Al Cu Cu Cu Al Cu Cu Cu Al Cu Cu Cu Al Cu Cu Cu Al Cu Cu Cu Al Cu Cu Cu Al Cu Cu Cu Al", "substrate_atoms": 36, "positions_from_the_learned_potential_A": [[1.23, 7.4, 7.09], [1.22, 3.65, 7.73], [3.68, 5.57, 8.34], [1.23, 0.95, 8.91], [3.68, 8.55, 9.49], [3.68, 2.92, 10.45], [1.23, 6.2, 10.82], [1.23, 0.66, 11.9], [3.68, 8.14, 12.54], [1.23, 3.59, 12.81], [3.68, 5.23, 13.5], [3.68, 1.63, 14.52], [1.23, 7.47, 14.86], [1.23, 3.88, 15.88], [3.68, 5.52, 16.57], [1.23, 0.97, 16.84], [3.68, 8.43, 17.53], [3.68, 2.92, 18.55], [1.23, 6.19, 18.89], [1.23, 0.67, 19.91], [3.68, 8.14, 20.6], [1.23, 3.59, 20.87], [3.68, 5.23, 21.56], [3.68, 1.63, 22.58], [1.23, 7.47, 22.93], [1.23, 3.88, 23.95], [3.68, 5.52, 24.63], [1.23, 0.97, 24.91], [3.69, 8.42, 25.53], [3.69, 2.93, 26.68], [1.23, 6.13, 27.1], [1.23, 0.47, 27.96], [3.68, 8.05, 28.41], [1.23, 3.52, 29.14], [3.68, 5.56, 30.12], [3.68, 1.59, 30.28], [1.23, 0.52, 43.2], [0.01, 2.8, 43.2], [2.46, 2.8, 43.2], [3.69, 0.52, 43.31], [3.68, 3.65, 41.11], [4.9, 1.37, 41.11], [2.46, 1.37, 41.11], [1.22, 3.64, 41.12], [1.23, 0.53, 39.03], [0.0, 2.8, 39.03], [2.46, 2.8, 39.03], [3.68, 0.54, 39.03], [3.68, 3.64, 36.95], [4.91, 1.37, 36.95], [2.46, 1.38, 36.96], [1.23, 3.64, 36.94], [1.23, 0.51, 34.92], [0.0, 2.82, 34.86], [2.45, 2.82, 34.86], [3.68, 0.52, 34.86], [3.68, 3.68, 32.76], [0.04, 1.41, 32.88], [2.43, 1.41, 32.88], [1.23, 3.68, 31.87], [1.23, 5.07, 43.2], [0.01, 7.35, 43.2], [2.46, 7.35, 43.2], [3.69, 5.07, 43.31], [3.68, 8.21, 41.11], [4.9, 5.92, 41.11], [2.46, 5.92, 41.11], [1.22, 8.19, 41.12], [1.23, 5.09, 39.03], [0.0, 7.35, 39.03], [2.46, 7.36, 39.03], [3.68, 5.09, 39.03], [3.68, 8.19, 36.93], [4.91, 5.92, 36.94], [2.46, 5.92, 36.94], [1.23, 8.18, 36.96], [1.23, 5.06, 34.83], [0.01, 7.35, 34.84], [2.45, 7.35, 34.84], [3.68, 5.09, 34.87], [3.69, 8.2, 32.7], [0.02, 5.91, 32.78], [2.44, 5.92, 32.78], [1.23, 8.23, 32.66]], "relaxed_positions_A": [[1.23, 7.4, 7.09], [1.22, 3.65, 7.73], [3.68, 5.57, 8.34], [1.23, 0.95, 8.91], [3.68, 8.55, 9.49], [3.68, 2.92, 10.45], [1.23, 6.2, 10.82], [1.23, 0.66, 11.9], [3.68, 8.14, 12.54], [1.23, 3.59, 12.81], [3.68, 5.23, 13.5], [3.68, 1.63, 14.52], [1.23, 7.47, 14.86], [1.23, 3.88, 15.88], [3.68, 5.52, 16.57], [1.23, 0.97, 16.84], [3.68, 8.43, 17.53], [3.68, 2.92, 18.55], [1.23, 6.19, 18.89], [1.23, 0.67, 19.91], [3.68, 8.14, 20.6], [1.23, 3.59, 20.87], [3.68, 5.23, 21.56], [3.68, 1.63, 22.58], [1.23, 7.47, 22.93], [1.23, 3.88, 23.95], [3.68, 5.52, 24.63], [1.23, 0.97, 24.91], [3.68, 8.4, 25.52], [3.68, 2.93, 26.65], [1.23, 6.13, 27.11], [1.23, 0.49, 27.94], [3.68, 8.04, 28.41], [1.23, 3.51, 29.17], [3.68, 5.56, 30.1], [3.68, 1.57, 30.27], [1.23, 0.53, 43.23], [0.01, 2.8, 43.23], [2.46, 2.8, 43.22], [3.69, 0.52, 43.34], [3.68, 3.66, 41.14], [4.9, 1.38, 41.14], [2.46, 1.37, 41.14], [1.22, 3.64, 41.15], [1.23, 0.54, 39.06], [0.0, 2.81, 39.06], [2.46, 2.81, 39.06], [3.69, 0.54, 39.06], [3.68, 3.63, 36.96], [4.9, 1.37, 36.97], [2.46, 1.37, 36.97], [1.23, 3.65, 36.96], [1.23, 0.5, 34.94], [0.01, 2.81, 34.86], [2.45, 2.81, 34.86], [3.68, 0.5, 34.87], [3.68, 3.68, 32.78], [0.03, 1.41, 32.88], [2.43, 1.42, 32.88], [1.23, 3.68, 31.85], [1.23, 5.08, 43.23], [0.01, 7.36, 43.23], [2.46, 7.36, 43.22], [3.69, 5.07, 43.34], [3.68, 8.21, 41.14], [4.9, 5.93, 41.14], [2.46, 5.92, 41.14], [1.22, 8.2, 41.15], [1.23, 5.09, 39.06], [0.0, 7.36, 39.06], [2.46, 7.36, 39.06], [3.69, 5.09, 39.06], [3.68, 8.17, 36.95], [4.91, 5.92, 36.96], [2.46, 5.92, 36.96], [1.23, 8.18, 36.98], [1.23, 5.04, 34.83], [0.01, 7.34, 34.85], [2.45, 7.34, 34.85], [3.68, 5.08, 34.89], [3.69, 8.2, 32.72], [0.01, 5.91, 32.79], [2.44, 5.91, 32.79], [1.23, 8.23, 32.65]], "largest_force_eV_per_A": 0.018}, "run_times": ["structure search with the learned potential PET-MAD and D3 (84 atoms): 140 s on 16 vCPUs (AMD EPYC).", "r²SCAN+rVV10 potentials and edges of a bulk crystal in our DFT code (12 atoms): 6 s on 16 vCPUs (AMD EPYC).", "HSE06 band edges of a bulk crystal in our DFT code (12 atoms): 9 s on 16 vCPUs (AMD EPYC).", "r²SCAN+rVV10 relaxation of a slab in our DFT code, 3 runs (36 to 84 atoms): 53 to 220 s each on 16 vCPUs (Intel Xeon).", "r²SCAN+rVV10 single point of a slab in our DFT code, 3 runs (36 to 84 atoms): 164 to 543 s each on 16 vCPUs (AMD EPYC, Intel Xeon)."]}